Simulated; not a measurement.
{"property": "structure and energy of a dislocation's core", "host": "GaN", "host_structure": "wurtzite", "dislocation": "threading screw (c-type) dislocation", "burgers_vector": "[0001], 5.18 Å long", "line": "[0001]", "form": "a bonding that the learned potential proposed", "series": "The threading screw (c-type) dislocation by host and by form, and the dislocations of GaN.", "cell": "A periodic cell of 336 atoms, 5.2 Å long along the line, has two straight dislocations of opposite sign. Each lies 18 Å from the nearest other, and the cell was strained to cancel its mean stress, except along the line.", "method": "Plane-wave PAW DFT, at 0 K, with no vibrations or spin–orbit coupling. Every run has a cutoff of 330 eV (the middle of its fade, and below the program's default for many elements) and Gaussian smearing of 0.01 eV. r²SCAN relaxed the structures, at its own lattice. The values in HSE06 and a dielectric-dependent r²SCAN hybrid (18.4% exact exchange, which is 1/ε∞ in r²SCAN) are single points on those. Each supercell's energy follows the DFT code's search for lower electronic states, magnetic ones included. Forces are under 0.005 eV/Å on a 1×1×2 k-mesh that is shifted by a quarter step. The final energies and bands are on Γ-centred meshes, of 1×1×8 in r²SCAN, and 1×1×4 in HSE06 and the dielectric-dependent r²SCAN hybrid.", "search": "Classical potentials, fitted to other crystals of this sort or to this one, relaxed 2378 starts from elasticity, some after heating. DFT relaxed 4 of their low or well-known forms. The learned potential PET-MAD then relaxed 480 random leaps from the lowest, and DFT relaxed 4 of its other forms. Only neutral, stoichiometric cells of this period were tried.", "definition": "Energies are for each Å of one dislocation, as the mean of the two. The excess is over the same atoms in the perfect crystal, and depends on this cell. The core's energy is that less the array's anisotropic elastic energy, such that a lone dipole of width d along x has 2 E_core + 2 K ln(d/b). So it depends on the choice of b as the core's radius. The excess volume is the cell's over the crystal's for the same atoms, at the crystal's length along the line. Forms are compared by the core's energy, with r²SCAN's elastic energies in every method.", "known_errors": "This kind of calculation missed its check against measurements. Only 4 of 11 HSE06 level depths were within a factor of 1.5 (median error 61%), and those of partials in CdTe, ZnSe and GaN, which charge each other in these cells, were 680–850% too deep. r²SCAN matched 9 of 11 imaged forms, no better than guessing, missing AlN's edge and GaN's mixed core. Two spacings in CdTe were 1% and 11% too wide. Energies and bond lengths are unchecked. For the lowest forms of 12 partials and Lomer dislocations, a cell with 1.8 times the atoms changed the core's energy by 0.005 eV/Å (2%) on average, and the array's HSE06 gap by 0.05 eV (5%). Split and metallic cores can change several times as much. In 19 random cases, twice as many leaps from another seed found a lower form twice, by up to 0.015 eV/Å (4%), and once missed the first search's, by 0.07 eV/Å (12%). In 58 tests of r²SCAN, PBEsol and RPBE on small cells, these settings gave forces within 0.5% of those at 600 eV with the default cores.", "excess_energy_eV_per_ang": {"r²SCAN": 3.593, "HSE06": 3.655, "dielectric-dependent r²SCAN hybrid": 3.77}, "agreement": "They span 0.177 eV/Å, or 5% of their mean size.", "in_r²SCAN": {"core_energy_eV_per_ang": 2.683, "elastic_energy_eV_per_ang": 0.91, "prefactor_K_eV_per_ang": 1.311, "excess_volume_ang3_per_ang": -0.7, "crystal": {"lattice_ang": {"a": 3.184, "c": 5.184}, "stiffness_GPa": {"C11": 364, "C12": 133, "C13": 95, "C33": 401, "C44": 98}}}, "forms": {"energy_over_r²SCAN's_lowest_form_eV_per_ang": {"a bonding that the learned potential proposed": {"r²SCAN": 0.0, "HSE06": 0.0, "dielectric-dependent r²SCAN hybrid": 0.0}, "double 6 ring, with bonds between like atoms (rings as seen along the line)": {"r²SCAN": 0.021, "HSE06": 0.022, "dielectric-dependent r²SCAN hybrid": 0.023}, "another bonding, which relaxed from the start 'single 6 ring' (rings as seen along the line)": {"r²SCAN": 0.34, "HSE06": 0.359, "dielectric-dependent r²SCAN hybrid": 0.356}}, "agreement": "No method puts another form more than 0.005 eV/Å below r²SCAN's lowest.", "starts_that_gave_no_form_of_their_own": {"double 6 ring, with its middle columns unbonded": "It became like the form: double 6 ring, with bonds between like atoms (rings as seen along the line)."}}, "Kohn_Sham_levels": {"about": "In eV above the perfect crystal's valence edge, as the potential at the atoms farthest from the cores places it, and at the mesh's k-points. They include the shifts from the array's strain. Where has_gap is false, bands overlap or are partly filled. bands has up to four filled and four empty ones that reach into the gap (in a magnetic cell each is one spin's), each as its lowest and highest level, its filling, and at its end nearest mid-gap its shares within 2.3 bonds of each core (where an even spread gives 0.08).", "r²SCAN": {"crystal's_gap": 2.37, "highest_filled_level": 1.02, "lowest_empty_level": 2.25, "has_gap": true}, "HSE06": {"crystal's_gap": 3.21, "highest_filled_level": 1.11, "lowest_empty_level": 3.06, "has_gap": true, "bands": [[0.38, 0.53, 1.0, 0.47, 0.28], [0.39, 0.53, 1.0, 0.27, 0.46], [1.03, 1.1, 1.0, 0.09, 0.84], [1.04, 1.11, 1.0, 0.84, 0.09], [3.06, 4.22, 0.0, 0.12, 0.12]]}, "dielectric-dependent r²SCAN hybrid": {"crystal's_gap": 3.7, "highest_filled_level": 1.11, "lowest_empty_level": 3.55, "has_gap": true}}, "structure_in_r²SCAN": {"about": "z is along the line, and y normal to {1-100}. The atoms nearest to a core are given as element, x, y and z in Å from its middle, and Löwdin charge in e (less the cell's mean). Atoms count as bonded within 1.2 times the crystal's bond, and like ones that share no unlike neighbour within 1.22 times their covalent radii's sum and 1.4 bonds (1.5 if both lack a neighbour).", "cell_ang": [[17.58, -19.26, 2.57], [20.64, 19.26, -2.51], [0.0, 0.0, 5.18]], "one of the two cores": {"period_ang": 5.18, "in_5.18_ang_of_line": {"rings_of_3_4_5_or_7_atoms": {"4": 2, "7": 12}, "atoms_without_their_four_usual_neighbours": {"Ga bonded to 1 Ga and 3 N": 2, "N bonded to 3 Ga and 1 N": 2}}, "shortest_and_longest_bonds_ang": {"Ga–N": [1.88, 2.18], "Ga–Ga": [2.25, 2.25], "N–N": [1.48, 1.48]}, "least_and_greatest_bond_angle_deg": [73, 135], "least_and_greatest_Voronoi_volume_percent_over_the_crystal's": [-11.1, 9.0], "atoms": ["N 0.07 -0.46 1.99 -0.50", "Ga 0.26 -0.88 4.07 0.47", "N -1.22 0.18 1.66 -0.49", "Ga -1.45 0.33 4.87 0.52", "N 1.85 0.23 4.59 -0.80", "Ga 1.90 0.37 2.63 0.79", "Ga 0.27 -2.38 1.48 0.80", "Ga -1.34 2.12 1.78 0.82", "N -1.51 2.08 3.74 -0.81", "N 0.47 -2.66 3.42 -0.83", "Ga 1.79 2.06 0.59 0.81", "N 1.77 2.24 2.58 -0.81", "Ga -2.88 -0.60 2.70 0.82", "N 0.12 3.03 0.58 -0.81", "Ga 0.17 3.03 3.82 0.81", "N -3.06 -0.65 4.66 -0.82", "N 3.41 -0.55 1.81 -0.82", "Ga 3.43 -0.68 5.02 0.82", "N -1.21 -3.35 0.43 -0.81", "Ga -1.27 -3.41 3.65 0.83"]}}, "run_times": ["r²SCAN relaxations of a clean dipole's atoms and cell, in the DFT code, 6 runs (336 atoms): 514 to 709 s each on 16 vCPUs (AMD EPYC).", "r²SCAN single point of a clean dipole, with a search for lower electronic states, in the DFT code (336 atoms): 23 s on one H200.", "HSE06 single point of a clean dipole, with a search for lower electronic states, in the DFT code (336 atoms): 43 s on one H200.", "dielectric-dependent r²SCAN hybrid single point of a clean dipole, with a search for lower electronic states, in the DFT code (336 atoms): 58 s on one H100.", "a search for other forms of the cores, with the learned potential PET-MAD, 3 runs (336 atoms): 381 to 547 s each on 16 vCPUs (AMD EPYC, Intel Xeon).", "r²SCAN single point of the perfect supercell, with a search for lower electronic states, in the DFT code (336 atoms): 19 s on one H200.", "HSE06 single point of the perfect supercell, with a search for lower electronic states, in the DFT code (336 atoms): 33 s on one H200.", "dielectric-dependent r²SCAN hybrid single point of the perfect supercell, with a search for lower electronic states, in the DFT code (336 atoms): 45 s on one H200."]}